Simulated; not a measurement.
{"formula": "CuTa4Se8", "space_group": "P6_3/mmc", "property": "Bader charges", "method": {"name": "r²SCAN, with Bader's analysis of the density", "program": "our DFT code", "known_error": "In our tests on over 100 crystals, our DFT code's and VASP's mean charges of an element differed by 0.01 e in the median, and by about 0.3 e at most, in perchlorates, where our DFT code's match a calculation with all the electrons."}, "notes": ["Sites are numbered by element in the order of the structure's list, and are given only where an element's atoms differ by 0.05 e or more.", "A Bader charge is not an oxidation state: in a salt it's usually smaller, and in an alloy it also counts how the atoms share the space.", "Our own script averages the atoms' charges, and gives any maximum of the density on a bond between two like atoms of a non-metal or metalloid to those atoms.", "Electrons between the atoms, as in an electride, count as an atom's unless the density has a maximum there.", "The values leave out spin–orbit coupling."], "values": {"mean_charges_e": {"Cu": 0.56, "Ta": 1.57, "Se": -0.85}, "charges_of_unlike_sites_e": {"Ta1": 1.62, "Ta2": 1.55, "Se1": -0.81, "Se2": -0.87}, "mean_basin_volumes_Å3": {"Cu": 12.3, "Ta": 14.2, "Se": 25.2}}, "structure": {"cell": {"a": 6.962, "c": 12.885}, "sites": [["Cu", "2a", 0, 0, 0], ["Ta", "2b", 0, 0, 0.25], ["Ta", "6h", 0.4894, 0.9788, 0.25], ["Se", "4f", "1/3", "2/3", 0.1146], ["Se", "12k", 0.1694, 0.3388, 0.6241]], "relaxed_in": "r²SCAN", "starting_structure": "a guess, made by putting other elements into another crystal's structure, and relaxing or resizing it with learned potentials"}, "ground_state": {"method": "r²SCAN", "program": "our DFT code", "energy_above_hull_meV_per_atom": 10, "magnetic_order": "none"}, "run_times": {"this_property": ["Our DFT code, r²SCAN single point with Bader charges (26 atoms, 196 k-points): 23 s on 16 vCPUs (AMD EPYC)."]}}